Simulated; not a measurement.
{"reaction": "Ir(CH2CHCHCH2)Cp + N2H4 → Ir(CH2CHCHCH2)(NH2NH) + CpH", "what": "Protolysis in the gas: the NH2NH of N2H4 takes the place of Cp on Ir, and that leaves with its H.", "abbreviations": {"CpH": "cyclopentadiene, C5H6", "Cp": "cyclopentadienyl, C5H5", "CH2CHCHCH2": "butadiene"}, "about": "One reaction of two uncharged molecules in the gas. The first is a precursor for atomic layer or chemical vapour deposition, a fragment of one or the product of its earlier exchanges, and the other a co-reactant, etchant, by-product or radical that it may meet. Such reactions run where doses overlap, and are only analogues of those on a surface. The reaction was listed by rule, so the same pair may react faster in another way, and its molecules may never have been made. Each is taken as a monomer, though some, such as BH3 and many of Al's, dimerise. Formulas show which atoms are joined, and no multiple bonds.", "method": {"program": "PySCF 2.15.1, in Gaussian basis sets with density fitting. Elements beyond Kr have scalar-relativistic core potentials, and lighter ones no relativity.", "search": "The learned potential OrbMol-v2 searched each molecule's shapes, conformers and spins. It sought the path from random guesses with the bonds half made, and by drawing the free molecules together, and followed each saddle down on both sides. Isomers of one complex are taken to interconvert freely.", "structures": "The lowest few forms of each molecule and the lowest path's saddles were relaxed in ωB97X-D3(BJ), in def2-TZVP with def2-SVP on C and H. So were that path's intermediates, and the reactants' complex and the deepest one where the potential binds them by over 34 kJ/mol, in one whole spin. That functional also gave the harmonic vibrations (by finite differences), the dipoles, the Mayer bond orders and the Hirshfeld charges, whose free atoms are spherical, spin-restricted Hartree–Fock ones.", "energies": "Single points on those structures in def2-TZVPD, with no counterpoise correction. ωB97M-V is the main method, and each molecule has the spin that is lowest in it. Open shells are unrestricted, and so is a singlet saddle, pair's complex or molecule with a partly filled d shell, where ωB97X-D3(BJ) finds that lower. Those states were tested for stability only in that functional, from which the others start. The d⁰ molecules of Cr, Ru and Os were tested too, unless a doubt says otherwise, but are taken as open shells only where all four functionals prefer that by 8 kJ/mol or more, since exact exchange favours it. Other singlet molecules are restricted and untested. r²SCAN has no exact exchange, and usually puts barriers too low. Spin–orbit coupling is left out, but for the levels of free O, OH and halogen atoms, which are from separate first-order PBE0 runs in our DFT code.", "CCSD(T)": "On restricted Hartree–Fock orbitals with a frozen core, in def2-TZVPP, plus MP2's change on going to def2-QZVPP. It isn't extrapolated to a complete basis. Transition metals' outer s and p shells, and the d shells of Ga to Br and In to I, are correlated in these valence bases with no counterpoise correction, which overbinds their saddles and complexes (by up to 26 kJ/mol, or 39%, in a few tests in MP2).", "thermal_terms": "Ideal gases at 1 bar, of rigid rotors with unscaled harmonic vibrations, each in one conformer. The entropy of modes under about 100 cm⁻¹ is damped by Grimme's formula. All the methods share these terms.", "rates": "Transition-state theory from the free reactants over each saddle, with Eckart's tunnelling. That is in series with their meeting, as hard spheres 5 Å across, and with the products' parting, by detailed balance with such a meeting (or for a single product, with its falling apart at kT/h). They're forward rates, in the limit of high pressure, with any complex in a steady state. An error of 10 kJ/mol changes one eightfold at 300 °C. The shared entropies' error can be tenfold too, and isn't in the spread."}, "known_errors": ["Against measurements on small molecules, ωB97M-V missed three of our five marks. Its reaction enthalpies are off by 7 kJ/mol on average (8%) in 27 cases with no transition metal, which passed, and by 20 (24%) in 14 with one, which missed. Its 16 rates of abstraction are off threefold on average, which passed. Its 12 other rates are off twentyfold, and their changes between like cases by 106%, which missed. The worst are its only two of transition metals: Ti(NMe2)4 with NH3 is ten million times too slow, for no known reason, and Fe(CO)4 with H2, which changes spin, 20,000 times too fast. Its 20 activation energies are off by 7 kJ/mol (42%), which missed. In that order CCSD(T), which lacks that Ti case, is off by 6%, 16%, elevenfold, eightfold and 21%. Four more cases have no calculated rate. Nearly all the rates are of silanes and germanes, and none is of Mo, W, Ru, Rh or Ir, nor of an exchange between centres, a silylation, an addition to an oxo or a transfer of O.", "In 47 random cases with a rate, most of them small, a separate search from other random starts gave one over ten times higher in 1 (2%), by 300,000 times, and over ten times lower in 2.", "DFT refines only the potential's lowest saddle for a stage, unless that fails. "], "molecules": {"Ir(CH2CHCHCH2)Cp": {"spin": "singlet", "reacting_bonds": ["Ir–C 2.19 Å, order 0.49; summed over that group's 5 donor atoms, 2.16"], "charges_e": ["Ir +0.15"], "dipole_D": 1.31, "symmetry_number": 1}, "N2H4": {"spin": "singlet", "reacting_bonds": ["H–N 1.02 Å, order 0.99"], "dipole_D": 2.04, "symmetry_number": 2}, "Ir(CH2CHCHCH2)(NH2NH)": {"spin": "singlet", "reacting_bonds": ["Ir–N 1.99 Å, order 0.81; summed over that group's 2 donor atoms, 1.32"], "charges_e": ["Ir +0.10"], "dipole_D": 2.82, "symmetry_number": 1}, "CpH": {"spin": "singlet", "reacting_bonds": ["H–C 1.11 Å, order 0.92"], "dipole_D": 0.49, "symmetry_number": 2}}, "reaction_enthalpy_at_298_K_kJ_mol": {"ωB97M-V": 155.1, "PW6B95-D3(BJ)": 153.6, "PBE0-D3(BJ)": 151.2, "r²SCAN-D4": 133.2, "CCSD(T)": 155.0, "range": "21.9 kJ/mol, 15% of their mean size", "signs": "agree"}, "of_which_zero_point_kJ_mol": -4.2, "reaction_entropy_at_298_K_J_mol_K": 19.5, "ωB97M-V_reaction_free_energy_at_1_bar_kJ_mol": {"100 °C": 147.7, "200 °C": 145.4, "300 °C": 143.0, "400 °C": 140.7}, "paths": [{"whole_spin": "singlet", "tries": 220, "path": "The lowest found. A lower one may exist.", "stages": [{"saddle_between": "the reactants' complex and the products' complex, by descents on the potential, whose saddle is like this one", "imaginary_mode_cm-1": "1525i", "enthalpy_over_the_free_reactants_at_298_K_kJ_mol": {"ωB97M-V": 144.0, "PW6B95-D3(BJ)": 145.7, "PBE0-D3(BJ)": 122.7, "r²SCAN-D4": 102.3, "range": "43.4 kJ/mol, 34% of their mean size", "signs": "agree"}, "of_which_zero_point_kJ_mol": -8.0, "entropy_at_298_K_J_mol_K": -181.9, "parting": ["Ir–C 2.37 Å, order 0.40; summed over that group's 5 donor atoms, 0.84", "H–N 1.30 Å, order 0.37"], "forming": ["Ir–N 2.08 Å, order 0.53; summed over that group's 2 donor atoms, 0.95", "H–C 1.40 Å, order 0.54"], "charge_on_the_first_reactants_atoms_e": -0.22, "structure_Å": "Ir 0.00 0.00 0.00; C 1.09 -0.81 -1.59; H 2.18 -0.68 -1.63; H 0.61 -0.67 -2.57; C 0.61 -1.88 -0.73; H 1.27 -2.56 -0.18; C -0.79 -1.90 -0.48; H -1.19 -2.57 0.28; C -1.58 -0.84 -1.09; H -2.60 -0.75 -0.72; H -1.50 -0.66 -2.17; C 0.01 0.33 3.20; H 0.67 -0.27 3.82; C -0.10 1.70 3.21; H 0.45 2.38 3.87; C -1.04 2.14 2.18; H -1.65 3.04 2.28; C -1.58 0.90 1.61; H -2.50 0.85 1.04; C -0.90 -0.19 2.18; H -1.23 -1.23 2.16; N 1.56 1.26 0.72; H 2.46 1.33 0.27; H 1.59 1.47 1.72; N 0.52 2.02 0.08; H 0.88 2.57 -0.69; H -0.21 2.43 1.08"}], "lowest_complexes_found": [{"what": "the products' complex", "enthalpy_over_the_free_reactants_at_298_K_kJ_mol": {"ωB97M-V": 80.8, "PW6B95-D3(BJ)": 86.9, "PBE0-D3(BJ)": 67.5, "r²SCAN-D4": 47.2, "range": "39.7 kJ/mol, 56% of their mean size", "signs": "agree"}, "entropy_at_298_K_J_mol_K": -182.5, "parting": ["Ir–C 2.18 Å, order 0.59; summed over that group's 5 donor atoms, 1.22", "H–N 2.39 Å, order 0.00"], "forming": ["Ir–N 2.06 Å, order 0.54; summed over that group's 2 donor atoms, 1.19", "H–C 1.10 Å, order 0.91"], "charge_on_the_first_reactants_atoms_e": -0.06}]}], "rates": {"°C": [100, 200, 300, 400], "log10_rate_constant_cm3_per_molecule_and_s": {"ωB97M-V": [-36.1, -31.6, -28.6, -26.5], "PW6B95-D3(BJ)": [-36.3, -31.8, -28.8, -26.7], "PBE0-D3(BJ)": [-33.1, -29.2, -26.7, -24.9], "r²SCAN-D4": [-30.2, -27.0, -24.8, -23.3], "range": [6.1, 4.8, 4.0, 3.4]}, "ωB97M-V_log10_chance_per_collision": [-26.7, -22.3, -19.3, -17.3], "ωB97M-V_limited_at_300_°C_by": "a saddle", "ωB97M-V_tunnelling_factor_at_the_highest_saddle": [1.0, 1.0, 1.0, 1.0]}, "run_times": ["search over shapes, conformers and spins, with the learned potential OrbMol-v2, 4 runs (6 to 21 atoms): 16 to 171 s each on 4 vCPUs (AMD EPYC).", "ωB97X-D3(BJ) relaxations and vibrations, and single points in four functionals, in PySCF, 2 runs (16 to 21 atoms): 896 to 1,372 s each on 8 vCPUs (AMD EPYC, Intel Xeon).", "ωB97X-D3(BJ) relaxations and vibrations, and single points in four functionals, in PySCF, 2 runs (6 to 11 atoms): 35 to 154 s each on 4 vCPUs (AMD EPYC).", "search for a reaction's path, with the learned potential OrbMol-v2, 2 runs (27 atoms): 1,799 to 2,365 s each on 16 vCPUs (AMD EPYC).", "ωB97X-D3(BJ) saddle search and vibrations, and single points in four functionals, in PySCF (27 atoms): 2,995 s on 16 vCPUs (AMD EPYC).", "ωB97X-D3(BJ) relaxation of a complex, its vibrations, and single points in four functionals, in PySCF (27 atoms): 2,850 s on 16 vCPUs (AMD EPYC).", "CCSD(T) in a triple-zeta basis, and MP2 in that and a quadruple-zeta one, in PySCF (21 atoms): 8,055 s on 32 vCPUs (Intel Xeon).", "CCSD(T) in a triple-zeta basis, and MP2 in that and a quadruple-zeta one, in PySCF (6 atoms): 22 s on 4 vCPUs (AMD EPYC).", "CCSD(T) in a triple-zeta basis, and MP2 in that and a quadruple-zeta one, in PySCF (16 atoms): 3,683 s on 16 vCPUs (AMD EPYC).", "CCSD(T) in a triple-zeta basis, and MP2 in that and a quadruple-zeta one, in PySCF (11 atoms): 295 s on 8 vCPUs (AMD EPYC)."]}